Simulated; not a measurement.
{"formula": "Ti4Mn3Cu", "space_group": "P4/mmm", "property": "Bader charges", "method": {"name": "r²SCAN, with Bader's analysis of the density", "program": "our DFT code", "known_error": "In our tests on over 100 crystals, our DFT code's and VASP's mean charges of an element differed by 0.01 e in the median, and by about 0.3 e at most, in perchlorates, where our DFT code's match a calculation with all the electrons."}, "notes": ["Sites are numbered by element in the order of the structure's list, and are given only where an element's atoms differ by 0.05 e or more.", "A Bader charge is not an oxidation state: in a salt it's usually smaller, and in an alloy it also counts how the atoms share the space.", "Our own script averages the atoms' charges, and gives any maximum of the density on a bond between two like atoms of a non-metal or metalloid to those atoms.", "Electrons between the atoms, as in an electride, count as an atom's unless the density has a maximum there.", "The remaining notes are on the crystal's structure and ground state.", "r²SCAN can give a metal moments that are too large, or that the real one lacks, and can choose the wrong order."], "caution": "The crystal's structure or ground state is in some doubt; see the notes after the results.", "values": {"mean_charges_e": {"Ti": 1.15, "Mn": -1.15, "Cu": -1.12}, "charges_of_unlike_sites_e": {"Ti1": 1.1, "Ti2": 1.2, "Mn1": -0.94, "Mn2": -1.26}, "mean_basin_volumes_Å3": {"Ti": 10.5, "Mn": 17.0, "Cu": 17.3}}, "structure": {"cell": {"a": 3.009, "c": 12.181}, "sites": [["Ti", "2g", 0, 0, 0.134], ["Ti", "2g", 0, 0, 0.3671], ["Mn", "1c", 0.5, 0.5, 0], ["Mn", "2h", 0.5, 0.5, 0.2538], ["Cu", "1d", 0.5, 0.5, 0.5]], "relaxed_in": "r²SCAN", "starting_structure": "a guess, made by putting other elements into another crystal's structure, and relaxing or resizing it with learned potentials"}, "ground_state": {"method": "r²SCAN", "program": "our DFT code", "energy_above_hull_meV_per_atom": 9, "magnetic_order": "ferrimagnetic", "kind_of_order_is_decided_in_this_method": false}, "notes_on_the_results": {"notes": ["The remaining notes are on the crystal's structure and ground state.", "The magnetic order is undecided, since the lowest states are too close to rank with confidence."]}, "run_times": {"this_property": ["Our DFT code, r²SCAN single point with Bader charges (8 atoms, 768 k-points, spin-polarised): 1.7 min on 4 vCPUs (AMD EPYC)."]}}